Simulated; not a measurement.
{"formula": "Ba3In2Se6", "space_group": "C2/c", "property": "effective masses", "method": {"name": "r²SCAN+rVV10 without spin–orbit coupling or phonons, as the bare bands' conductivity masses, averaged over each edge's carriers at 300 K", "program": "The DFT code and BoltzTraP2 26.3.1", "known_error": "In our tests against HSE06 with spin–orbit coupling, r²SCAN's mean masses were 8% off for the electrons of 12 semiconductors and 13% off for the holes of nine, which were mostly too light."}, "notes": ["A carrier's mass is the harmonic mean over directions.", "The distance to the next band is the least at one k-point, among the states within 0.1 eV of the edge.", "Spin–orbit coupling on its heavy atoms can change the masses markedly.", "The remaining notes are on the crystal's structure and ground state.", "The gap in r²SCAN+rVV10 is typically 20 to 30% too narrow, by our tests."], "values": {"electron_mass_mₑ": 0.27, "electron_masses_by_direction_mₑ": {"along b": 0.21, "at 13° from [101]": 0.28, "at 15° from [10−1]": 0.36}, "electron_density_of_states_mass_mₑ": 0.26, "effective_density_of_conduction_states_at_300_K_per_cm3": 3.4e+18, "conduction_bottom_at": "Γ", "distance_to_the_next_conduction_band_eV": 0.13, "hole_mass_mₑ": 1.9, "hole_masses_by_direction_mₑ": {"at 10° from c": 0.95, "at 10° from the normal to the bc plane": 3.4, "along b": 3.9}, "hole_density_of_states_mass_mₑ": 2.3, "effective_density_of_valence_states_at_300_K_per_cm3": 8.8e+19, "valence_top_at": "Γ", "distance_to_the_next_valence_band_eV": 0.06}, "structure": {"cell": {"a": 9.678, "b": 15.28, "c": 9.442, "beta": 90.11}, "sites": [["Ba", "4e", 0, 0.0408, 0.25], ["Ba", "8f", 0.0881, 0.3614, 0.0064], ["In", "8f", 0.18, 0.1597, 0.5868], ["Se", "8f", 0.0781, 0.1382, 0.9531], ["Se", "8f", 0.1697, 0.462, 0.3181], ["Se", "8f", 0.2199, 0.3172, 0.6776]], "relaxed_in": "r²SCAN+rVV10", "starting_structure": "a guess, made by putting other elements into a known structure and scaling its cell"}, "ground_state": {"method": "r²SCAN+rVV10", "program": "dft", "energy_above_hull_meV_per_atom": 36, "magnetic_order": "none"}, "run_times": {"this_property": ["r²SCAN+rVV10 single point with band energies, 6 runs (22 atoms, 16 k-points): from 17 s (bands at 24 k-points) to 76 s (bands at 320 k-points) on 16 vCPUs (AMD EPYC), summing to 5.2 min.", "BoltzTraP2, band interpolation and Boltzmann transport (22 atoms, 9 bands, 578 irreducible k-points): 13 s on 4 vCPUs (AMD EPYC).", "Together these used 84 vCPU-minutes."]}}